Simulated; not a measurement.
{"formula": "Sr2As6O11", "space_group": "P1", "property": "surface energy and band edges", "of": {"face": "(0 1 1)", "terminations": ["O, with As at 0.11 Å and SrO at 0.87 Å beneath it as cut", "O, with O at 0.28 Å and As at 0.39 Å beneath it as cut"]}, "method": {"name": "r²SCAN on a slab", "program": "dft"}, "notes": ["The cut breaks 6.2 Sr–O (2.51 to 2.74 Å) bonds per nm², for the two new faces together.", "The slab's two sides differ, so its energy and stress are their means, and any pair of numbers is in the order of the terminations.", "The slab is bare and stoichiometric. A learned potential (PET-OMat) chose its cut.", "The remaining notes are on the crystal's structure and ground state.", "The gap in r²SCAN is typically 20 to 30% too narrow, by our tests."], "caution": "Some of these results are doubtful; see the notes after them.", "values": {"mean_surface_energy_J_per_m2": null, "ionisation_energy_eV": null, "electron_affinity_eV": null}, "structure": {"cell": {"a": 5.206, "b": 6.895, "c": 8.998, "alpha": 70.06, "beta": 84.93, "gamma": 82.23}, "sites": [["Sr", "1a", 0, 0, 0], ["Sr", "1a", 0.4536, 0.6241, 0.8458], ["As", "1a", 0.0386, 0.9151, 0.5452], ["As", "1a", 0.4752, 0.7053, 0.3458], ["As", "1a", 0.4963, 0.1886, 0.2569], ["As", "1a", 0.5069, 0.1588, 0.7162], ["As", "1a", 0.9704, 0.4447, 0.1708], ["As", "1a", 0.979, 0.4305, 0.6253], ["O", "1a", 0.0127, 0.6357, 0.9973], ["O", "1a", 0.1131, 0.9737, 0.7042], ["O", "1a", 0.2036, 0.7481, 0.2474], ["O", "1a", 0.2275, 0.2472, 0.1308], ["O", "1a", 0.233, 0.3357, 0.7656], ["O", "1a", 0.3563, 0.773, 0.5235], ["O", "1a", 0.5166, 0.9645, 0.893], ["O", "1a", 0.6258, 0.9482, 0.2361], ["O", "1a", 0.7089, 0.3353, 0.1018], ["O", "1a", 0.7331, 0.3168, 0.7689], ["O", "1a", 0.8899, 0.6741, 0.6577]], "relaxed_in": "r²SCAN", "starting_structure": "a guess, made by putting other elements into another crystal's structure, and relaxing or resizing it with learned potentials", "slab": {"atoms": 57, "thickness_A": 18.7, "surface_cell": {"a": 5.21, "b": 9.28, "gamma": 89.2}}}, "ground_state": {"method": "r²SCAN", "program": "dft", "energy_above_hull_meV_per_atom": 5, "magnetic_order": "none"}, "notes_on_the_results": {"notes": ["As cut, the slab has an electric field inside, from a polar cut or from charge that passes between its sides, and it wasn't relaxed. Another termination of this face needn't have one. Such a field tilts a slab's levels, and makes its energy depend on its thickness. So its figures are unreliable, and none is given as a value."], "on_the_method": {"known_error": "None applies, since it gives no value."}}, "run_times": {"this_property": ["The learned potential PET-OMat, first guess at the structure, which DFT may not use (19 atoms): 17 s on 4 vCPUs (AMD EPYC).", "The learned potential PET-OMat, screening and relaxations of candidate slabs, 5 runs (at most 128 atoms): from 3.8 min (1 face) to 16 min (15 faces) on 16 vCPUs (AMD EPYC), summing to 32 min.", "r²SCAN single point, 20 runs: from 15 s (19 atoms, 54 k-points) to 14 min (114 atoms, 44 k-points, cell with vacuum) on 16 vCPUs, summing to 64 min.", "r²SCAN single point, 3 runs (19 atoms): from 20 s (45 k-points) to 34 s (48 k-points) on 4 vCPUs (Intel Xeon), summing to 84 s.", "r²SCAN relaxation in a fixed cell, 5 runs (cell with vacuum): from 81 s (57 atoms, 6 k-points, 8 steps) to 7.8 min (114 atoms, 21 k-points, 5 steps) on 16 vCPUs, summing to 23 min.", "r²SCAN single point with band energies, 2 runs (cell with vacuum): 3.2 min (76 atoms, 9 k-points, bands at 20 k-points) and 12 min (114 atoms, 44 k-points, bands at 22 k-points) on 16 vCPUs.", "r²SCAN single point with band energies, 2 runs (19 atoms, bands at 1 k-point): 16 s (18 k-points) and 19 s (24 k-points) on 4 vCPUs (Intel Xeon).", "HSE06 single point with band energies (19 atoms, 18 k-points, bands at 2 k-points): 31 s on 16 vCPUs (Intel Xeon).", "Together these used 36 vCPU-hours.", "These runs were for 5 cuts of its faces together."]}}